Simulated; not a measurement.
{"series": "Wet etching by ClO⁻, as an oxidant, with 3 further water molecules: Si–GeH₃, with H or GeH₃ on the centre", "what_changes": "the number of GeH₃ groups on the centre", "about": "These values are gathered from the members' own records, and the series may have further members that aren't given here. A pair of members is compared in the methods that have both. The methods disagree on it if two put it in opposite orders, each by more than any stated margin, and it's otherwise too close to tell if one is within that margin. Signs are counted likewise. A percentage is null where the mean size is within the margin. Agreement between methods doesn't show that they're right.", "quantities": [{"quantity": "the free-energy barrier at 25 °C, in kJ/mol, as the largest rise from the separate reactants, their complex or an intermediate", "methods_and_checks": ["Each cluster is a free molecule, whose name gives the bond that breaks after a dash, or as atoms 1 and 2 of its SMILES, and one step's rate isn't a film's etch rate. The functionals' values are def2-TZVPD single points by PySCF 2.15.1, in SMD water unless another continuum is named, on B3LYP-D4's structures, which a learned potential proposed, and with B3LYP-D4's vibrations. Any CCSD(T) is Psi4 1.11's DLPNO, with MP2's correction to the basis limit and ωB97M-V's solvation. The separate reactants are the cluster alone, and the etchant with its waters, each at 1 mol/L but for water, which is pure. Every method's barrier is along the path whose top is the lowest found by ωB97M-V, though it may start from a minimum beside that path, and every method's highest free energy is on that same path, which needn't be the lowest by the other methods. These calculations missed their check against measurements. ωB97M-V's barriers are 13 kJ/mol (17%) off on average for molecules in water, and order 49 of 53 clearly different pairs rightly, but its differences are about as far off as the measured ones are large. Against films' etch rates it's 27 kJ/mol (30%) off for Si, Ge and their compounds, and 44 (54%) too low for metals' oxides. It orders only 24 of 35 clear pairs of films rightly, and wrongly makes nitride faster than silica in dilute HF, and Ge slower than Si in H₂O₂.", "The products' complex is the lowest oxidised form that was found, which may lie further steps beyond the last saddle.", "The search sought only the transfer of the oxidant's O, and not of its Cl, which may be much faster."], "members": [{"member": "SiH₃–GeH₃", "note": "Oxidation in one step. Its record lists a doubt.", "ωB97M-V": 62.1, "PBE0-D3(BJ)": 54.0, "r²SCAN-D4": 31.8, "LC-ωPBE-D3(BJ)": 84.4, "CCSD(T)": 59.7, "ωB97M-V in C-PCM": 58.8}, {"member": "SiH₂(GeH₃)–GeH₃", "note": "Oxidation in several steps.", "ωB97M-V": 60.3, "PBE0-D3(BJ)": 51.1, "LC-ωPBE-D3(BJ)": 85.2, "ωB97M-V in C-PCM": 55.0}, {"member": "SiH(GeH₃)₂–GeH₃", "note": "Oxidation in several steps.", "ωB97M-V": 65.6, "PBE0-D3(BJ)": 58.1, "r²SCAN-D4": 45.5, "LC-ωPBE-D3(BJ)": 90.6, "ωB97M-V in C-PCM": 58.8}, {"member": "Si(GeH₃)₃–GeH₃", "note": "Oxidation in one step.", "ωB97M-V": 74.8, "PBE0-D3(BJ)": 68.2, "r²SCAN-D4": 42.5, "LC-ωPBE-D3(BJ)": 102.1, "ωB97M-V in C-PCM": 67.2}]}, {"quantity": "the path's highest free energy above the separate reactants at 25 °C, in kJ/mol", "methods_and_checks": ["Each cluster is a free molecule, whose name gives the bond that breaks after a dash, or as atoms 1 and 2 of its SMILES, and one step's rate isn't a film's etch rate. The functionals' values are def2-TZVPD single points by PySCF 2.15.1, in SMD water unless another continuum is named, on B3LYP-D4's structures, which a learned potential proposed, and with B3LYP-D4's vibrations. Any CCSD(T) is Psi4 1.11's DLPNO, with MP2's correction to the basis limit and ωB97M-V's solvation. The separate reactants are the cluster alone, and the etchant with its waters, each at 1 mol/L but for water, which is pure. Every method's barrier is along the path whose top is the lowest found by ωB97M-V, though it may start from a minimum beside that path, and every method's highest free energy is on that same path, which needn't be the lowest by the other methods. These calculations missed their check against measurements. ωB97M-V's barriers are 13 kJ/mol (17%) off on average for molecules in water, and order 49 of 53 clearly different pairs rightly, but its differences are about as far off as the measured ones are large. Against films' etch rates it's 27 kJ/mol (30%) off for Si, Ge and their compounds, and 44 (54%) too low for metals' oxides. It orders only 24 of 35 clear pairs of films rightly, and wrongly makes nitride faster than silica in dilute HF, and Ge slower than Si in H₂O₂.", "The products' complex is the lowest oxidised form that was found, which may lie further steps beyond the last saddle.", "The search sought only the transfer of the oxidant's O, and not of its Cl, which may be much faster."], "members": [{"member": "SiH₃–GeH₃", "ωB97M-V": 62.1, "PBE0-D3(BJ)": 54.0, "r²SCAN-D4": 31.8, "LC-ωPBE-D3(BJ)": 84.4, "CCSD(T)": 59.7, "ωB97M-V in C-PCM": 58.8}, {"member": "SiH₂(GeH₃)–GeH₃", "ωB97M-V": 60.3, "PBE0-D3(BJ)": 51.1, "LC-ωPBE-D3(BJ)": 85.2, "ωB97M-V in C-PCM": 55.0}, {"member": "SiH(GeH₃)₂–GeH₃", "ωB97M-V": 65.6, "PBE0-D3(BJ)": 58.1, "r²SCAN-D4": 45.5, "LC-ωPBE-D3(BJ)": 90.6, "ωB97M-V in C-PCM": 58.8}, {"member": "Si(GeH₃)₃–GeH₃", "ωB97M-V": 74.8, "PBE0-D3(BJ)": 68.2, "r²SCAN-D4": 42.5, "LC-ωPBE-D3(BJ)": 102.1, "ωB97M-V in C-PCM": 67.2}]}]}